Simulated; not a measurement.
{"formula": "Ca2CmNbO6", "space_group": "Pc", "property": "effective masses", "method": {"name": "r²SCAN without spin–orbit coupling or phonons, as the bare bands' conductivity masses, averaged over each edge's carriers at 300 K", "program": "The DFT code and BoltzTraP2 26.3.1"}, "notes": ["A carrier's mass is the harmonic mean over directions.", "The distance to the next band is the least at one k-point, among the states within 0.1 eV of the edge.", "The moments are held in their order, which a real crystal may have lost at 300 K. Another order, even of nearly the same energy, can halve or double a heavy mass.", "In reality an actinide's 5f bands are much changed by spin–orbit coupling and by correlation, which are left out, so the figures for any edge that is made of them are only a rough guide.", "The remaining notes are on the crystal's structure and ground state.", "Nearly all the compounds of Cm from which the hull is built are copies of like elements' compounds, so a missing competing phase is likelier than usual.", "In a wide-gap oxide of Ti, V, Nb, Ta, Mo or W, the gap in r²SCAN is typically 0 to 15% below the measured edge of absorption, by our tests.", "With spin–orbit coupling a gap in r²SCAN is usually too narrow, so it needn't be nearer the real one than the gap without.", "r²SCAN can choose the wrong magnetic order, or give one to a crystal that really has none."], "caution": "Some of these results are doubtful; see the notes after them.", "structure": {"cell": {"a": 5.587, "b": 5.881, "c": 9.827, "beta": 124.35}, "sites": [["Ca", "2a", 0, 0.1939, 0], ["Ca", "2a", 0.2292, 0.2462, 0.7465], ["Cm", "2a", 0.4565, 0.3102, 0.4907], ["Nb", "2a", 0.729, 0.2472, 0.2453], ["O", "2a", 0.0814, 0.0732, 0.3057], ["O", "2a", 0.39, 0.4274, 0.1943], ["O", "2a", 0.4942, 0.0401, 0.6744], ["O", "2a", 0.6208, 0.3049, 0.0182], ["O", "2a", 0.8322, 0.1904, 0.476], ["O", "2a", 0.9819, 0.474, 0.8217]], "relaxed_in": "r²SCAN", "starting_structure": "a guess, made by putting other elements into another crystal's structure, with its cell estimated from like compounds, by learned potentials and a fit to DFT's volumes"}, "values": {"electron_mass_mₑ": 3.1, "electron_masses_by_direction_mₑ": {"along b": 2.2, "along a": 2.9, "normal to the ab plane": 6.0}, "electron_density_of_states_mass_mₑ": 2.7, "effective_density_of_conduction_states_at_300_K_per_cm3": 1.1e+20, "distance_to_the_next_conduction_band_of_its_spin_eV": 0.0, "hole_mass_mₑ": 24, "hole_masses_by_direction_mₑ": {"at 4° from c": 17, "along b": 26, "at 4° from the normal to the bc plane": 34}, "hole_density_of_states_mass_mₑ": 14, "effective_density_of_valence_states_at_300_K_per_cm3": 1.3e+21, "distance_to_the_next_valence_band_of_its_spin_eV": 0.0}, "ground_state": {"method": "r²SCAN", "program": "dft", "energy_above_hull_meV_per_atom": 1, "magnetic_order": "antiferromagnetic", "kind_of_order_is_decided_in_this_method": false}, "notes_on_the_results": {"notes": ["The magnetic cell is twice as large as the crystal's primitive cell. That folds the bands, so the next band can be the same one, brought from another wavevector.", "The remaining notes are on the crystal's structure and ground state.", "The magnetic order is undecided, since the lowest states are too close to rank with confidence.", "The gap depends on the order: in r²SCAN and on the same k-points, another state, with a net moment of 7.0 μB per formula unit, has a gap that is 0.17 eV narrower.", "The ground state's band edges weren't searched for again with spin–orbit coupling, so its gap with that may be too wide."], "on_the_method": {"known_error": "We have no test on magnets or on bands as narrow as its electrons' and holes', whose masses depend strongly on the functional, and whose real carriers often hop as small polarons."}}, "run_times": {"this_property": ["r²SCAN single point with band energies, 8 runs (40 atoms, 75 k-points, spin-polarised): from 80 s (bands at 1 k-point) to 10 min (bands at 160 k-points) on 16 vCPUs (Intel Xeon), summing to 52 min.", "BoltzTraP2, band interpolation and Boltzmann transport (40 atoms, 40 bands, 314 irreducible k-points): 8 s on 4 vCPUs (Intel Xeon).", "Together these used 14 vCPU-hours."]}}